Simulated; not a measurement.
{"material": "amorphous Si₉₁Ti₉ oxynitride with 12% N", "family": "silicate, aluminate and oxynitride glasses", "design": {"Al": 0, "Mg": 0, "Sr": 0, "La": 0, "Y": 0, "Sc": 0, "Ta": 0, "Ti": 9, "nitrogen": 12}, "nominal_atomic_percent": {"Si": 31.52, "Ti": 3.12, "O": 57.52, "N": 7.84}, "method": "One small cell of this glass, which a learned potential quenched from the melt. r²SCAN in the DFT code relaxed the atoms without spin, in a cell whose volume the potential had set, and HSE06 was run on the result. A gap lies between a cell's highest filled and lowest empty levels at Γ, so tail and defect states count. The formation energy is from the elements' crystals and O₂ and N₂ molecules, with no correction. The quench is many orders of magnitude faster than any real melt's, and the glass has no hydrogen or pores, so a deposited film may be denser or lighter. This composition may crystallise, unmix or lose nitrogen when it is really melted.", "check_against_measurements": "None of these values has been checked against measurements.", "atoms_in_the_cell": {"N": 6, "O": 45, "Si": 25, "Ti": 2}, "shows_crystalline_order": false, "formation_energy_ev_per_atom": -2.648, "r2scan_gap_ev": 3.74, "hse06_gap_ev": 5.03, "relaxation": {"converged": true, "steps": 6, "energy_change_ev": -0.113, "largest_force_left_ev_per_angstrom": 0.045}, "structure_from_the_learned_potential": {"cubic_cell_side_angstrom": 10.414, "positions_angstrom": {"N": [[3.757, 5.774, 0.915], [0.78, 5.094, 7.048], [6.058, 4.9, 4.469], [8.273, 2.458, 0.814], [7.544, 8.297, 9.676], [2.411, 3.444, 0.827]], "O": [[6.249, 7.582, 1.423], [2.522, 2.982, 7.261], [3.157, 5.561, 8.353], [3.534, 4.688, 3.394], [8.048, 5.356, 0.114], [6.348, 0.455, 5.279], [8.905, 5.276, 5.093], [9.348, 1.245, 3.119], [3.174, 0.827, 0.78], [6.194, 5.132, 7.207], [3.353, 7.232, 3.387], [5.199, 3.595, 1.945], [9.261, 9.749, 8.122], [4.079, 0.846, 8.721], [1.424, 7.607, 7.99], [8.903, 7.453, 1.307], [1.434, 1.601, 9.383], [4.969, 7.039, 5.726], [2.646, 8.228, 5.668], [4.733, 4.202, 9.78], [7.841, 8.798, 5.99], [5.162, 7.013, 9.413], [10.176, 3.011, 5.245], [4.901, 9.041, 4.282], [1.13, 5.545, 9.827], [8.032, 4.528, 2.631], [8.643, 3.966, 7.26], [9.554, 6.754, 8.92], [1.909, 10.191, 7.185], [5.03, 9.446, 10.413], [5.625, 1.615, 0.316], [9.102, 10.323, 0.505], [3.723, 4.835, 6.026], [0.587, 1.466, 1.36], [7.557, 9.322, 2.969], [7.383, 0.665, 9.208], [9.267, 0.619, 5.724], [7.711, 2.527, 4.585], [10.178, 4.138, 1.126], [6.283, 2.625, 6.724], [7.607, 6.92, 3.609], [5.016, 2.513, 4.35], [0.067, 8.726, 6.043], [1.48, 5.767, 2.103], [6.996, 3.267, 9.086]], "Si": [[9.394, 1.252, 1.461], [7.052, 3.776, 7.578], [7.684, 5.331, 3.993], [4.969, 3.919, 3.53], [6.302, 2.041, 5.234], [4.172, 5.761, 9.629], [9.177, 9.589, 6.491], [3.921, 7.873, 4.771], [1.895, 1.825, 0.518], [1.526, 8.664, 6.75], [5.238, 5.454, 5.915], [8.375, 9.836, 9.496], [7.628, 7.847, 2.273], [3.056, 5.964, 2.462], [9.788, 4.354, 6.152], [9.187, 1.825, 4.633], [8.563, 4.156, 1.143], [5.948, 8.126, 10.312], [4.499, 0.549, 10.268], [8.535, 6.905, 10.18], [4.063, 4.033, 0.854], [7.065, 2.01, 10.074], [0.615, 6.239, 8.425], [1.209, 4.753, 0.833], [2.54, 4.606, 7.142]], "Ti": [[6.69, 9.261, 4.617], [2.494, 1.304, 7.969]]}}, "structure_relaxed_by_dft": {"cubic_cell_side_angstrom": 10.414, "positions_angstrom": {"N": [[3.731, 5.773, 0.924], [0.776, 5.084, 7.064], [6.069, 4.878, 4.467], [8.28, 2.463, 0.789], [7.536, 8.296, 9.687], [2.418, 3.439, 0.828]], "O": [[6.247, 7.545, 1.413], [2.534, 2.983, 7.26], [3.135, 5.573, 8.347], [3.529, 4.69, 3.387], [8.051, 5.344, 0.097], [6.415, 0.494, 5.199], [8.908, 5.266, 5.099], [9.348, 1.264, 3.099], [3.192, 0.832, 0.814], [6.221, 5.143, 7.197], [3.348, 7.244, 3.407], [5.217, 3.635, 1.924], [9.253, 9.768, 8.127], [4.068, 0.851, 8.752], [1.405, 7.616, 8.028], [8.892, 7.425, 1.317], [1.491, 1.584, 9.377], [4.989, 7.024, 5.71], [2.631, 8.158, 5.715], [4.693, 4.219, 9.764], [7.841, 8.809, 5.994], [5.118, 7.042, 9.412], [10.204, 3.007, 5.244], [4.877, 9.063, 4.333], [1.126, 5.574, 9.866], [8.064, 4.542, 2.623], [8.641, 3.917, 7.243], [9.554, 6.755, 8.93], [1.918, 10.167, 7.195], [5.06, 9.468, 0.025], [5.621, 1.641, 0.321], [9.085, 10.326, 0.499], [3.739, 4.821, 6.031], [0.59, 1.456, 1.326], [7.52, 9.292, 2.97], [7.351, 0.661, 9.208], [9.272, 0.612, 5.702], [7.75, 2.568, 4.586], [10.193, 4.14, 1.13], [6.253, 2.638, 6.68], [7.572, 6.909, 3.622], [5.021, 2.501, 4.285], [0.06, 8.717, 6.065], [1.467, 5.756, 2.14], [6.961, 3.263, 9.058]], "Si": [[9.4, 1.252, 1.443], [7.046, 3.761, 7.544], [7.701, 5.322, 3.995], [4.966, 3.929, 3.511], [6.32, 2.079, 5.174], [4.14, 5.776, 9.634], [9.173, 9.59, 6.491], [3.916, 7.87, 4.796], [1.918, 1.819, 0.521], [1.517, 8.656, 6.771], [5.251, 5.446, 5.911], [8.353, 9.838, 9.49], [7.617, 7.822, 2.28], [3.037, 5.98, 2.482], [9.789, 4.336, 6.15], [9.205, 1.827, 4.626], [8.584, 4.161, 1.134], [5.941, 8.123, 10.323], [4.502, 0.559, 10.293], [8.532, 6.9, 10.188], [4.06, 4.05, 0.848], [7.058, 2.015, 10.063], [0.623, 6.24, 8.455], [1.23, 4.76, 0.857], [2.542, 4.593, 7.142]], "Ti": [[6.68, 9.266, 4.628], [2.512, 1.291, 7.955]]}}, "run_times": ["a learned potential's quench at 7 K/ps in LAMMPS, 4 melts to a run, 4 runs (396 to 401 atoms): 3,265 to 3,446 s each on 4 vCPUs (AMD EPYC).", "a learned potential's quench of 6 small cells in LAMMPS (78 atoms): 177 s on 4 vCPUs (AMD EPYC).", "r²SCAN relaxation, 6 runs (78 atoms): 19 to 42 s each on 16 vCPUs (AMD EPYC, Intel Xeon).", "r²SCAN single point, 6 runs (78 atoms): 5 to 9 s each on 16 vCPUs (AMD EPYC, Intel Xeon).", "HSE06 single point, 6 runs (78 atoms): 13 to 32 s each on 16 vCPUs (AMD EPYC, Intel Xeon)."]}